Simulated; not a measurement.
{"formula": "Ra2GdNbO6", "space_group": "Fm-3m", "property": "magnetic ordering temperature, exchange couplings and magnons", "method": {"name": "r²SCAN fit to collinear orders' energies, with a classical Monte Carlo", "program": "The DFT code and UppASD 6.0.2", "known_error": "Our tests had too few crystals with such spins to give its error."}, "notes": ["These values belong to the calculated collinear order, which may well not be the real one, and another order would have others.", "The couplings are from the energies of collinear orders, with the relaxed crystal held. 10 runs were made, in cells of up to 40 atoms. The k-meshes have 16 to 36 points.", "The magnons are from linear spin-wave theory without anisotropy.", "The Curie–Weiss temperature is much rougher than an ordering temperature, and can have the wrong sign where couplings compete.", "A coupling's neighbours are the number of such pairs that an atom of its first site has, on average.", "With the same couplings, quantum spins S would have mean-field and Curie–Weiss temperatures (S + 1)/S times as large as these classical ones.", "The model leaves out the spins' dipolar energy, which matters where they order at a few kelvin.", "The values leave out spin–orbit coupling.", "The remaining notes are on the crystal's structure and ground state.", "Nearly all the compounds of Ra from which the hull is built are copies of like elements' compounds, so a missing competing phase is likelier than usual.", "In a wide-gap oxide of Ti, V, Nb, Ta, Mo or W, the gap in r²SCAN is typically 0 to 15% below the measured edge of absorption, by our tests.", "r²SCAN can choose the wrong magnetic order, or give one to a crystal that really has none."], "caution": "The crystal's structure or ground state is in some doubt; see the notes after the results.", "structure": {"cell": {"a": 8.597}, "sites": [["Ra", "8c", 0.25, 0.25, 0.25], ["Gd", "4a", 0, 0, 0], ["Nb", "4b", 0.5, 0.5, 0.5], ["O", "24e", 0.2667, 0, 0]], "relaxed_in": "r²SCAN", "starting_structure": "a guess, made by putting other elements into another crystal's structure, with its cell estimated from like compounds, by learned potentials and a fit to DFT's volumes"}, "values": {"curie_temperature_K": 0.87, "mean_field_temperature_K": 1.1, "curie_weiss_temperature_K": 1.1, "model_keeps_the_order": true, "magnon_bandwidth_meV": 0.12, "spin_wave_stiffness_meV_Å2": 0.47, "exchange_stiffness_pJ_per_m": 0.01, "mean_spins_with_what_they_induce_μB": {"Gd": 7.0}, "chief_couplings": [{"pair": "Gd–Gd", "distance_Å": 6.08, "neighbours": 12, "J_meV": 0.03}, {"pair": "Gd–Gd", "distance_Å": 8.6, "neighbours": 6, "J_meV": 0.0}]}, "ground_state": {"method": "r²SCAN", "program": "dft", "energy_above_hull_meV_per_atom": 0, "magnetic_order": "ferromagnetic", "kind_of_order_is_decided_in_this_method": false}, "notes_on_the_results": {"notes": ["They are fitted to E = −Σ J e·e over pairs of unit vectors, so a positive J favours parallel spins. There are 2 couplings, out to 8.6 Å, which take in those of longer bonds. The fit misses the energies by 0.00 meV per spin, where those energies span 0.21 meV per spin.", "All of one atom's couplings add up to: Gd +0.29 meV.", "In the model this order is stable against every small turn, so no spiral, canting or other order lies lower.", "The remaining notes are on the crystal's structure and ground state.", "The magnetic order is undecided, since the lowest states are too close to rank with confidence.", "The gap depends on the order: in r²SCAN and on the same k-points, another state, with opposed spins and no net moment, has a gap that is 0.11 eV wider."]}, "run_times": {"this_property": ["r²SCAN single point, 6 runs (spin-polarised): from 53 s (20 atoms, 32 k-points) to 4.1 min (40 atoms, 16 k-points) on 4 vCPUs (Intel Xeon), summing to 12 min.", "r²SCAN single point, 4 runs (40 atoms, 16 k-points, spin-polarised): 73 s to 1.7 min each on 16 vCPUs (Intel Xeon), summing to 5.9 min.", "UppASD, classical Heisenberg Monte Carlo temperature scan with the model's ground state and spin waves (1 spin and 9 couplings per cell, supercells of some thousands of spins): 20 s on 16 vCPUs (AMD EPYC).", "Together these used 2.5 vCPU-hours."]}}